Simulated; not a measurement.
{"formula": "Rb3Tl3PbO8", "space_group": "R-3m", "property": "effective masses", "method": {"name": "r²SCAN without spin–orbit coupling or phonons, as the bare bands' conductivity masses, averaged over each edge's carriers at 300 K", "program": "The DFT code and BoltzTraP2 26.3.1", "known_error": "In our tests against HSE06 with spin–orbit coupling, r²SCAN's mean masses were 8% off for the electrons of 12 semiconductors and 13% off for the holes of nine, which were mostly too light."}, "notes": ["A carrier's mass is the harmonic mean over directions.", "The distance to the next band is the least at one k-point, among the states within 0.1 eV of the edge.", "Coordinates of k are in the reciprocal axes of the conventional cell.", "The remaining notes are on the crystal's structure and ground state.", "The gap in r²SCAN is typically 20 to 30% too narrow, by our tests."], "structure": {"cell": {"a": 6.847, "c": 19.681}, "sites": [["Rb", "9d", 0.5, 0, 0.5], ["Tl", "9e", 0.5, 0, 0], ["Pb", "3a", 0, 0, 0], ["O", "6c", 0, 0, 0.2743], ["O", "18h", 0.1593, 0.8407, 0.0587]], "relaxed_in": "r²SCAN", "starting_structure": "a guess, made by putting other elements into another crystal's structure, and relaxing or resizing it with learned potentials"}, "values": {"electron_mass_mₑ": 0.36, "electron_masses_by_direction_mₑ": {"in the ab plane": 0.32, "along c": 0.46}, "electron_density_of_states_mass_mₑ": 0.35, "effective_density_of_conduction_states_at_300_K_per_cm3": 5.2e+18, "conduction_bottom_at": "Γ", "distance_to_the_next_conduction_band_eV": 2.3, "hole_mass_mₑ": 2.9, "hole_masses_by_direction_mₑ": {"in the ab plane": 2.2, "along c": 7.4}, "hole_density_of_states_mass_mₑ": 4.7, "effective_density_of_valence_states_at_300_K_per_cm3": 2.6e+20, "valence_top_at": "zone-boundary point k = (0, 0, 1.5)", "distance_to_the_next_valence_band_eV": 0.0}, "ground_state": {"method": "r²SCAN", "program": "dft", "energy_above_hull_meV_per_atom": 1, "magnetic_order": "none"}, "run_times": {"this_property": ["r²SCAN single point with band energies, 2 runs (15 atoms, 50 k-points): 6 s (bands at 16 k-points) and 7 s (bands at 32 k-points) on 4 vCPUs (AMD EPYC).", "r²SCAN single point with band energies, 4 runs (15 atoms, 50 k-points): from 13 s (bands at 157 k-points) to 23 s (bands at 320 k-points) on 16 vCPUs (Intel Xeon), summing to 67 s.", "BoltzTraP2, band interpolation and Boltzmann transport (15 atoms, 9 bands, 347 irreducible k-points): 19 s on 4 vCPUs (Intel Xeon).", "Together these used 20 vCPU-minutes."]}}